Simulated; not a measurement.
{"formula": "CsH3As4O12", "space_group": "P1", "property": "band gap", "method": {"name": "HSE06, without phonons or spin–orbit coupling, but for the values that name the coupling", "program": "dft", "known_error": "In our tests on crystals other than halides to which it gave 4 to 6 eV, HSE06 missed 14 measured band gaps by 0.4 eV on average, nearly always too narrow, and 28 edges of absorption by as much, either way."}, "notes": ["Coordinates of k are in the reciprocal axes of the conventional cell."], "values": {"band_gap_eV": 5.11, "gap_type": "indirect, but nearly direct", "valence_top_at": "zone-boundary point k = (0, 0.5, 0)", "conduction_bottom_at": "Γ", "least_direct_gap_eV": 5.14, "least_direct_gap_at": "Γ", "band_gap_with_spin_orbit_eV": 5.11}, "structure": {"cell": {"a": 5.211, "b": 7.187, "c": 8.013, "alpha": 114.93, "beta": 94.51, "gamma": 95.14}, "sites": [["Cs", "1a", -0.0051, -0.0024, -0.0009], ["H", "1a", 0.4665, 0.0279, 0.6833], ["H", "1a", 0.5147, 0.956, 0.3171], ["H", "1a", 0.9671, 0.5163, 0.0232], ["As", "1a", 0.1407, 0.3624, 0.6929], ["As", "1a", 0.3886, 0.6744, 0.5587], ["As", "1a", 0.5905, 0.3085, 0.4472], ["As", "1a", 0.8358, 0.6223, 0.3182], ["O", "1a", 0.1028, 0.7601, 0.4737], ["O", "1a", 0.0926, 0.3577, 0.8911], ["O", "1a", 0.2076, 0.6135, 0.7236], ["O", "1a", 0.3094, 0.4101, 0.3821], ["O", "1a", 0.4038, 0.2376, 0.6127], ["O", "1a", 0.4773, 0.927, 0.735], ["O", "1a", 0.5013, 0.058, 0.267], ["O", "1a", 0.5774, 0.7503, 0.3911], ["O", "1a", 0.6752, 0.5764, 0.6193], ["O", "1a", 0.7733, 0.3704, 0.2771], ["O", "1a", 0.874, 0.6342, 0.1157], ["O", "1a", 0.8805, 0.2255, 0.5255]], "relaxed_in": "r²SCAN", "starting_structure": "a guess, made by putting other elements into another crystal's structure, and relaxing or resizing it with learned potentials"}, "ground_state": {"method": "r²SCAN", "program": "dft", "energy_above_hull_meV_per_atom": 0, "band_gap_eV": 3.83, "magnetic_order": "none"}, "notes_on_the_results": {"notes": ["Spin–orbit coupling doesn't change the gap in r²SCAN on this structure, and so is taken not to change HSE06's."]}, "run_times": {"this_property": ["HSE06 single point with band energies (20 atoms, 24 k-points, bands at 4 k-points): 24 s on 16 vCPUs (AMD EPYC).", "r²SCAN+SOC single point with band energies (20 atoms, 45 k-points, with a search for the band edges over many further k-points): 60 s on 16 vCPUs (AMD EPYC).", "Together these used 22 vCPU-minutes.", "Of these, the runs added for a study of the band edges with spin–orbit coupling (methods run: r²SCAN+SOC) used 16 vCPU-minutes.", "A calculation may also rest on runs that weren't added for it."]}}